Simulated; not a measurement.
{"film": "amorphous In–Ga oxide (In:Ga = 1:2)", "defect": "an oxygen vacancy", "series": "Oxygen vacancies in amorphous In–Ga oxide (In:Ga = 1:2), from site to site", "method": "Plane-wave PAW DFT in our DFT code, at the one k-point (¼, ¼, ¼) and at the film's own fixed lattice. r²SCAN found the structures, with the middle of a smooth cutoff at 330 eV in the searches and then at 540 eV. HSE06, DD-PBE0 and HISS are single points at those structures, at 510 eV. DD-PBE0 has 1/ε∞ = 0.284 of exact exchange, by the film's calculated ε∞, and HISS is a double range-separated hybrid. An even number of electrons was relaxed without spin, and then tested for a lower magnetic state in r²SCAN, but in the hybrids only at saddles with a narrow gap. \"HSE06, relaxed\" is no single point, but has each structure converged again in HSE06. At each charge DFT relaxed starting structures about the site, and for a full shell that stayed there a learned potential proposed more. The lowest form at the site was taken, which needn't be the lowest in the cell. Where hops were searched, it then settled, step by step, into any lower minimum that it reaches with its electrons kept, either over less than 0.2 eV or, if that minimum is no hop away, by a way no higher than its lowest hop. Values are for the settled form unless they say otherwise. A vacancy lies at that O site of the perfect film which is left over when all O are matched to those by the least movement, so it can move while trapped electrons stay on some of the same metals. An ionised one often settles at another site, and its main level then includes that move. Annealing, which wasn't done, would let an ionised one find lower sites and the glass close up further about it, and so raise its levels. A hop moves an O or H by over 1.5 Å to another site, or changes what an H is bonded to. It keeps any trapped electrons at every minimum and saddle on its way, and in r²SCAN has a barrier back of at least 0.15 eV. Its barrier is r²SCAN's highest saddle over the start, with no zero-point energy or correction for images. Where it has several, those within 0.1 eV of that one were tested too, and some lower ones, as where its prefactor is large. Its rate adds the waiting time over any of them that lengthens the wait by a quarter or more in some method. An untested one may still be the slowest. A rate is along that one way, and counts no time in any minimum but the start. A hop's end may fall further. A single hop may be undone, so these aren't the activation energies of diffusion. Climbing-image nudged elastic bands (NEBs) ran towards the likeliest neighbouring minima. A saddle was sought at each hump, and any that converged was relaxed down both sides, until saddles, or NEBs with no hump, joined the two ends, or a few rounds had run. The lowest hops found are given, with each sort of end in turn. Rates are from harmonic transition-state theory with quantum modes and no thermal expansion, times Skodje and Truhlar's tunnelling factor for a parabolic barrier. A prefactor is one saddle's rate divided by exp(−barrier/kT), so it includes the zero-point energy, which the barrier leaves out. Every method's rate has r²SCAN's prefactor, in which any other mode within 15 cm⁻¹ of zero counts as 15. The modes are the whole cell's, at the lower cutoff. Structures and charges are r²SCAN's. In, Ga and Zn count as bonded to O within 2.65, 2.35 and 2.5 Å, and to H within 2.45, 2.2 and 2.25. A bond to O is broken or made if it passes that by 0.15 Å on both sides. Coordinates are in Å from the O, the vacant site, the H or the middle of two H.", "film's_making": "The film is modelled by 8 cubic, periodic and stoichiometric cells of 180 atoms, with no surface and no hydrogen of their own. A learned potential cooled each from a melt, at 10 K/ps from 1,900 to 700 K, at no pressure. r²SCAN relaxed the cells to zero pressure, though a cube keeps a shear stress of about 1 GPa, and aged them: it put a vacancy (neutral, and +2) or a proton at each O, or a hydride beside each metal atom, relaxed, undid that and relaxed again, and kept any form that was over 0.04 eV lower with no O–O or metal–metal bond. A wider search can still find lower ones. A sputtered or ALD film isn't made so, and its structure may differ.", "known_errors": "At 34 sites r²SCAN's search was repeated with twice the effort and another seed. Of their 50 lowest barriers, 37 stayed within 0.05 eV. The rest moved by a median of 24%, and three several-fold, mostly as the defect began in another form. At the full cutoff and with opposite finite differences, 12 hops' r²SCAN prefactors moved by 0.08 of a decade (root mean square; 20%), but the harmonic approximation itself wasn't tested. Converged again in cells eight times as large, in r²SCAN at the lower cutoff, 61 barriers moved by 0.10 eV (root mean square; 12% of their mean), and most where the defect rearranges the film widely. Nine more had saddles whose filled level lay over r²SCAN's conduction edge or within 0.3 eV of it, and at least four of those ionised. Even with their electrons kept at the defect, the nine fell by 25% on average (17% in HSE06 at those structures), and two by over 75%. At the same structures, 31 r²SCAN barriers differed in VASP by 0.05 eV (root mean square; 6%). Against the RPA at the same structures, 36 barriers of defects with H were on average 12% lower in r²SCAN, and 7 to 8% in HSE06 and DD-PBE0, while HISS's scattered by 12%. For 24 of bare vacancies, the root mean square difference was 5% in HSE06 and DD-PBE0, 10% in r²SCAN and 14% in HISS. ", "lab_check": "We found no measured barrier or rate that is known to be this defect's, so these values are unchecked. Models of films' anneals and transistors' drift that were built on like calculations have missed their tests against measurements.", "cell": {"atoms": "In24 Ga48 O108", "side_Å": 13.02, "film's_density_g/cm³": 5.82}, "site": "cell 1, site 152 (InGa2), an O that was chosen at random, apart from its cell's others", "charges": [{"charge": "+2", "start": {"vacant_O_site_in_the_perfect_film": {"its_metals_(and_how_many_O_each_has)": "Ga at 1.81 Å (4 O), Ga at 1.83 Å (5 O), In at 2.15 Å (5 O)", "Bader_charge_e": -1.3, "electron's_potential_energy_over_the_mean_at_O_eV": 0.0}}, "search": "12 relaxations at neighbouring places, 33 NEBs and 27 saddles", "hops": [{"hop": "the vacancy moves", "saddles_on_the_way": 2, "at_the_highest": "a rearrangement on the way", "film's_change": {"furthest_move": "O by 1.54 Å", "move_over_0.5_Å": "10 O, 3 Ga and 2 In", "bonds_broken": "5 In–O and 4 Ga–O", "bonds_made": "3 In–O and 8 Ga–O"}, "saddle": {"its_unstable_mode_moves_most": "Ga", "moving_O's_metals": "Ga at 1.86 Å (4 O), In at 2.11 Å (5 O), In at 2.54 Å (6 O)", "atoms_within_3.5_Å_of_the_moving_O_xyz": "O 0.00 0.00 0.00; Ga -1.22 -1.11 -0.85; In 2.10 -0.13 -0.13; In -0.70 1.91 -1.52; Ga 0.04 -0.87 2.42; O 1.68 -0.12 2.04; O -1.58 0.06 -2.24; O -1.61 -0.12 2.33; O -2.19 1.95 0.00; O 1.98 -1.23 -1.89; Ga -1.78 1.67 1.76; O -0.45 -2.64 -1.60; O -3.01 -0.91 -0.05"}, "end": {"metals_about_the_emptied_site": "In2Ga"}, "end_over_the_start_eV": {"r²SCAN": -0.16, "HSE06": -0.25, "DD-PBE0": -0.26, "HISS": -0.24, "HSE06, relaxed": -0.25}, "barrier_eV": {"r²SCAN": 0.51, "HSE06": 0.47, "DD-PBE0": 0.49, "HISS": 0.58, "HSE06, relaxed": 0.48}, "barrier's_range_across_methods": {"eV": 0.11, "percent_of_their_mean": 21}, "notes": ["It has no rates, as the start or the saddle has another imaginary mode, or the saddle none."]}, {"hop": "the vacancy moves", "saddles_on_the_way": 2, "at_the_highest": "a rearrangement on the way", "film's_change": {"furthest_move": "O by 1.98 Å", "move_over_0.5_Å": "7 O, 2 In and 3 Ga", "bonds_broken": "4 In–O and 3 Ga–O", "bonds_made": "5 In–O and 6 Ga–O"}, "saddle": {"its_unstable_mode_moves_most": "O", "moving_O's_metals": "In at 2.06 Å (6 O), In at 2.07 Å (5 O)", "atoms_within_3.5_Å_of_the_moving_O_xyz": "O 0.00 0.00 0.00; In -0.90 1.18 -1.42; In 1.92 -0.74 -0.13; Ga -1.72 0.71 1.62; O 1.53 -1.26 1.93; O -2.45 1.28 0.03; O -1.65 -1.11 2.11; O -1.80 -0.79 -2.14; Ga -1.78 -2.16 -0.89; Ga 1.88 2.47 -0.17; O 0.24 3.03 -0.77; Ga -0.06 -1.91 2.52; O -0.62 2.01 2.36; O 1.95 -1.39 -2.14; O 2.83 1.16 -1.03", "imaginary_wavenumber_cm⁻¹": 92}, "end": {"metals_about_the_emptied_site": "In2Ga2"}, "end_over_the_start_eV": {"r²SCAN": -0.44, "HSE06": -0.54, "DD-PBE0": -0.55, "HISS": -0.55, "HSE06, relaxed": -0.55}, "barrier_eV": {"r²SCAN": 0.95, "HSE06": 0.93, "DD-PBE0": 0.95, "HISS": 1.03, "HSE06, relaxed": 0.92}, "barrier's_range_across_methods": {"eV": 0.11, "percent_of_their_mean": 11}, "zero-point_change_eV": -0.02, "rates": {"100 °C": {"prefactor_THz": 54.0, "log10_of_the_rate_per_second": {"r²SCAN": 0.9, "HSE06": 1.2, "DD-PBE0": 1.0, "HISS": -0.2, "HSE06, relaxed": 1.3}, "range_in_decades": 1.5}, "250 °C": {"prefactor_THz": 58.0, "log10_of_the_rate_per_second": {"r²SCAN": 4.6, "HSE06": 4.8, "DD-PBE0": 4.7, "HISS": 3.8, "HSE06, relaxed": 4.9}, "range_in_decades": 1.1}, "400 °C": {"prefactor_THz": 59.0, "log10_of_the_rate_per_second": {"r²SCAN": 6.7, "HSE06": 6.8, "DD-PBE0": 6.7, "HISS": 6.1, "HSE06, relaxed": 6.9}, "range_in_decades": 0.8}}}, {"hop": "the vacancy moves", "saddles_on_the_way": 4, "at_the_highest": "a rearrangement on the way", "film's_change": {"furthest_move": "O by 3.06 Å", "move_over_0.5_Å": "16 O, 6 Ga and 2 In", "bonds_broken": "4 In–O and 8 Ga–O", "bonds_made": "6 In–O and 14 Ga–O"}, "saddle": {"its_unstable_mode_moves_most": "O", "moving_O's_metals": "Ga at 1.84 Å (5 O), In at 2.06 Å (5 O), Ga at 2.16 Å (5 O), In at 2.58 Å (7 O)", "atoms_within_3.5_Å_of_the_moving_O_xyz": "O 0.00 0.00 0.00; Ga 0.29 -1.75 0.49; In 0.63 1.41 -1.36; Ga -0.90 0.51 1.89; O -1.54 -1.28 1.45; O -1.99 1.42 0.57; In -2.52 -0.39 -0.42; O 0.74 0.27 2.67; O 2.19 -1.82 -0.42; O 1.06 -0.74 -2.69; O -1.70 -1.50 -2.00; O -1.07 1.26 -2.57; O 1.17 -2.30 2.00; Ga -0.71 -0.47 -3.19; O 1.80 2.85 -0.50; O -0.24 -3.49 -0.06", "imaginary_wavenumber_cm⁻¹": 33}, "end": {"metals_about_the_emptied_site": "Ga3"}, "end_over_the_start_eV": {"r²SCAN": -0.15, "HSE06": -0.2, "DD-PBE0": -0.18, "HISS": -0.03, "HSE06, relaxed": -0.2}, "barrier_eV": {"r²SCAN": 1.23, "HSE06": 1.23, "DD-PBE0": 1.27, "HISS": 1.48}, "barrier's_range_across_methods": {"eV": 0.25, "percent_of_their_mean": 19}, "zero-point_change_eV": -0.07, "other_saddles_that_slow_it": [{"over_r²SCAN's_highest_eV": {"r²SCAN": 0.0, "HSE06": -0.01, "DD-PBE0": 0.0, "HISS": 0.03}, "imaginary_wavenumber_cm⁻¹": 64, "zero-point_change_eV": -0.06, "prefactor_THz": {"100 °C": 8.4, "250 °C": 6.5, "400 °C": 5.8}}, {"over_r²SCAN's_highest_eV": {"r²SCAN": -0.18, "HSE06": -0.18, "DD-PBE0": -0.18, "HISS": -0.16}, "imaginary_wavenumber_cm⁻¹": 116, "zero-point_change_eV": -0.06, "prefactor_THz": {"100 °C": 9.8, "250 °C": 7.9, "400 °C": 7.2}}], "rates": {"100 °C": {"prefactor_THz": 96.0, "log10_of_the_rate_per_second": {"r²SCAN": -3.7, "HSE06": -3.6, "DD-PBE0": -4.2, "HISS": -7.4}, "range_in_decades": 3.8}, "250 °C": {"prefactor_THz": 75.0, "log10_of_the_rate_per_second": {"r²SCAN": 0.9, "HSE06": 1.0, "DD-PBE0": 0.5, "HISS": -1.7}, "range_in_decades": 2.7}, "400 °C": {"prefactor_THz": 67.0, "log10_of_the_rate_per_second": {"r²SCAN": 3.5, "HSE06": 3.6, "DD-PBE0": 3.2, "HISS": 1.5}, "range_in_decades": 2.1}}, "notes": ["At the saddle, a run in relaxed HSE06 failed.", "Its rates count the other saddles given too, while the barrier and the prefactor beside them are those of r²SCAN's highest alone. A height over it is from single points at both saddles, as the search left them, with spin tested only at a narrow gap."]}]}, {"charge": "0", "start": {"vacant_O_site_in_the_perfect_film": {"its_metals_(and_how_many_O_each_has)": "Ga at 1.81 Å (4 O), Ga at 1.83 Å (5 O), In at 2.15 Å (5 O)", "Bader_charge_e": -1.3, "electron's_potential_energy_over_the_mean_at_O_eV": 0.0}, "trapped_electrons": {"of_the_highest_filled_level": "Ga with 3 O has 12% (and gains 0.60 e), In with 3 O has 11% (and gains 0.66 e)", "closest_of_those_metals": "Ga–In at 2.49 Å, against 3.02 in the perfect film"}}, "search": "13 relaxations at neighbouring places, 28 NEBs and 25 saddles", "ionising": "It can give electrons to the conduction band. In r²SCAN the lowest such way found has its top 0.86 eV over the start. That is only an upper bound, and has no rate, since the band lies well over its true edge at this k-point. That way is lower than any hop that was found at this charge, so in r²SCAN it would probably ionise first.", "hops": [{"hop": "the vacancy moves", "saddles_on_the_way": 4, "film's_change": {"furthest_move": "O by 2.89 Å", "move_over_0.5_Å": "8 O and 5 Ga", "bonds_broken": "3 In–O and 4 Ga–O", "bonds_made": "2 In–O and 5 Ga–O"}, "saddle": {"its_unstable_mode_moves_most": "O", "moving_O's_metals": "Ga at 1.88 Å (4 O), In at 2.15 Å (6 O), In at 2.23 Å (6 O), Ga at 2.31 Å (4 O)", "atoms_within_3.5_Å_of_the_moving_O_xyz": "O 0.00 0.00 0.00; Ga 1.12 1.14 -0.99; In -0.97 0.94 1.67; In 0.48 -2.17 0.08; Ga -0.93 -0.27 -2.09; O 0.77 0.33 -2.63; O -0.79 -2.12 -1.69; O -2.56 -0.34 1.32; O 2.81 0.69 -0.44; O 0.94 2.78 -0.17; O 1.49 -2.05 1.88; Ga 1.98 -0.32 2.55; O -1.37 -2.77 1.08; O 2.36 -2.14 -0.95; O 0.19 0.15 3.33; O -2.06 2.71 0.51", "imaginary_wavenumber_cm⁻¹": 144}, "end": {"trapped_electrons": {"of_the_highest_filled_level": "In with 3 O has 22% (and gains 0.63 e), In with 5 O has 17% (and gains 0.48 e)", "closest_of_those_metals": "In–In at 2.78 Å, against 3.35 in the perfect film"}, "metals_about_the_emptied_site": "In2Ga2"}, "end_over_the_start_eV": {"r²SCAN": -0.67, "HSE06": -0.79, "DD-PBE0": -0.8, "HISS": -0.79, "HSE06, relaxed": -0.8}, "barrier_eV": {"r²SCAN": 1.87, "HSE06": 2.12, "DD-PBE0": 2.31, "HISS": 2.65, "HSE06, relaxed": 2.15}, "barrier's_range_across_methods": {"eV": 0.78, "percent_of_their_mean": 35}, "zero-point_change_eV": -0.08, "other_saddles_that_slow_it": [{"over_r²SCAN's_highest_eV": {"r²SCAN": -0.13, "HSE06": -0.15, "DD-PBE0": -0.24, "HISS": -0.31}, "imaginary_wavenumber_cm⁻¹": 290, "zero-point_change_eV": -0.05, "prefactor_THz": {"100 °C": 45.0, "250 °C": 37.0, "400 °C": 34.0}}], "rates": {"100 °C": {"prefactor_THz": 700.0, "log10_of_the_rate_per_second": {"DD-PBE0": -16.3}}, "250 °C": {"prefactor_THz": 530.0, "log10_of_the_rate_per_second": {"DD-PBE0": -7.5}}, "400 °C": {"prefactor_THz": 470.0, "log10_of_the_rate_per_second": {"DD-PBE0": -2.7}}}, "notes": ["At the saddle, in r²SCAN, HSE06, HISS and relaxed HSE06, the highest filled level lies over the conduction edge or within 0.3 eV of it, so in a larger cell the band may take its electrons.", "At the saddle, in HISS, two electrons are unpaired, though the structure was found without spin.", "At the saddle, the program warns of gap_may_close in HISS and relaxed HSE06.", "Its rates count the other saddle given too, while the barrier and the prefactor beside them are those of r²SCAN's highest alone. A height over it is from single points at both saddles, as the search left them, with spin tested only at a narrow gap."]}], "notes": ["Its first way out only rearranged the O about it, while its electrons stayed on the same two metals. The search went on past such minima, and counted them as its own site."]}], "note_on_the_runs": "A run of rough relaxations has up to four, with the time of all and the steps of the longest.", "run_times": ["rough r²SCAN relaxations of a search, in our DFT code, 7 runs (179 atoms): 102 to 1,008 s each on 4 vCPUs (AMD EPYC, Intel Xeon).", "rough r²SCAN bands, with their saddles and descents, in our DFT code, 26 runs (179 atoms): 190 to 5,692 s each on 8 vCPUs (AMD EPYC, Intel Xeon).", "rough r²SCAN bands, with their saddles and descents, in our DFT code, 29 runs (179 atoms): 213 to 4,409 s each on 4 vCPUs (AMD EPYC, Intel Xeon).", "r²SCAN saddle search and single point, in our DFT code, 5 runs (179 atoms): 302 to 855 s each on 8 vCPUs (AMD EPYC, Intel Xeon).", "single points in HSE06, DD-PBE0, HISS, with the search for lower states, in our DFT code, 8 runs (179 atoms): 41 to 187 s each on one H100.", "HSE06 saddle search and single point, in our DFT code, 3 runs (179 atoms): 30 to 46 s each on one H100.", "r²SCAN relaxation and single point, in our DFT code, 4 runs (179 atoms): 361 to 803 s each on 8 vCPUs (Intel Xeon).", "HSE06 relaxation and single point, in our DFT code, 4 runs (179 atoms): 29 to 36 s each on one H100.", "the whole cell's rough r²SCAN force constants, by finite differences, in our DFT code, 9 runs (179 atoms): 185 to 235 s each on one H100.", "rough r²SCAN bands, with their saddles and descents, in our DFT code, 6 runs (179 atoms): 20 to 49 s each on one H100.", "single points in r²SCAN, HSE06, DD-PBE0, HISS, with the search for lower states, in our DFT code, 7 runs (179 atoms): 40 to 377 s each on one H100."]}